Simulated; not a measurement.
{"formula": "Y3Ir2Sn4", "space_group": "C2/m", "property": "plasma frequency and Fermi velocity", "method": {"name": "r²SCAN", "program": "The DFT code and BoltzTraP2 26.3.1", "known_error": "In our tests on 28 metals, its plasma frequencies missed the measured ones by 13% in the median and were mostly too high, most of all in the magnets Fe and FeSn, at 1.7 and 2.6 times the measured."}, "notes": ["BoltzTraP2 interpolated the bands from 264 irreducible k-points. The sums over the Fermi surface are at 300 K, without spin–orbit coupling. The plasma frequency is Drude's, unscreened. All electrons are taken to have one mean free path λ, which isn't calculated. Correlations that make electrons heavier are left out."], "values": {"plasma_frequency_eV": 2.82, "rms_fermi_velocity_1e5_m_per_s": 4.26, "resistivity_times_mean_free_path_1e-16_ohm_m2": 28.5, "lowest_plasma_frequency_eV": 2.12, "highest_plasma_frequency_eV": 3.21, "resistivity_times_mean_free_path_along_best_axis_1e-16_ohm_m2": 21.8, "resistivity_times_mean_free_path_along_worst_axis_1e-16_ohm_m2": 46.8}, "structure": {"cell": {"a": 11.425, "b": 4.503, "c": 8.657, "beta": 107.72}, "sites": [["Y", "2a", 0, 0, 0], ["Y", "4i", 0.3639, 0, 0.3136], ["Ir", "4i", 0.3006, 0, 0.6205], ["Sn", "4i", 0.0812, 0, 0.3878], ["Sn", "4i", 0.3017, 0, 0.9268]], "relaxed_in": "r²SCAN", "starting_structure": "a guess, made by putting other elements into a known structure and scaling its cell"}, "ground_state": {"method": "r²SCAN", "program": "dft", "energy_above_hull_meV_per_atom": 88, "magnetic_order": "none"}, "notes_on_the_results": {"notes": ["The plasma frequency is 3.21 eV at 10° from [10−1], 3.01 along b and 2.12 at 20° from the normal to the ab plane, with a root mean square of 2.82. On their own k-mesh, these sums have 0.39 states per eV and atom at the Fermi level.", "The resistivity times λ is 21.8 × 10⁻¹⁶ Ω m² at 7° from [10−1], 26.2 along b and 46.8 at 23° from the normal to the ab plane, with a harmonic mean of 28.5."]}, "run_times": {"this_property": ["r²SCAN single point with band energies, 3 runs (9 atoms, 240 k-points): from 14 s (bands at 113 k-points) to 25 s (bands at 320 k-points) on 16 vCPUs (Intel Xeon), summing to 58 s.", "BoltzTraP2, band interpolation and Boltzmann transport, 2 runs (9 atoms, 5 bands): 3 s (113 irreducible k-points) and 3 s (264 irreducible k-points) on 4 vCPUs (AMD EPYC).", "Together these used 16 vCPU-minutes."]}}